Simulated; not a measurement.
{"series": "Adsorption of PH3 on fluorinated SiO₂", "what_changes": "its form and face", "about": "These values are gathered from the members' own records, and the series may have further members that aren't given here. A pair of members is compared in the methods that have both. The methods disagree on it if two put it in opposite orders, each by more than any stated margin, and it's otherwise too close to tell if one is within that margin. Signs are counted likewise. A percentage is null where the mean size is within the margin. Agreement between methods doesn't show that they're right.", "quantities": [{"quantity": "adsorption energy, in eV", "methods_and_checks": ["Plane-wave PAW DFT, with one adsorbate in a periodic slab's cell. A learned potential proposed the poses, r²SCAN+rVV10 relaxed the best, and the other functionals took its lowest structure, which they relaxed again on metals and left as it was elsewhere, so another form may be lower in them. Each value is for the lowest structure found in which the adsorbate stays whole, counted from the clean slab and the free adsorbate, and is negative for binding. A member that reacted in every start, or in effect in its lowest structure, is missing. Reactions weren't searched for and no barrier was calculated, so a member with no remark on a lower product may be only metastable too. Members can also differ in their cell, as each one's coverage shows, and unlike surfaces in their slab's thickness and in how fully they're ended."], "members": [{"member": "α-quartz SiO₂(0001) with 9.7 F per nm²", "note": "0.7 per nm²; no bond to the surface; its class is unchecked against measurements", "r²SCAN+rVV10": -0.21, "rev-vdW-DF2": -0.16, "RPBE-D3": -0.15, "HSE06-D3": -0.22, "ωB97M-V": -0.21}, {"member": "α-cristobalite SiO₂(101) with 4.9 F per nm²", "note": "0.6 per nm²; no bond to the surface; its class is unchecked against measurements", "r²SCAN+rVV10": -0.25, "rev-vdW-DF2": -0.21, "RPBE-D3": -0.21, "HSE06-D3": -0.28, "ωB97M-V": -0.26}, {"member": "amorphous SiO₂ with 4.1 F per nm²", "note": "0.7 per nm²; no bond to the surface, reaching below the outermost atoms; counted from a metastable form of the clean slab; its class is unchecked against measurements", "r²SCAN+rVV10": -0.28, "rev-vdW-DF2": -0.26, "RPBE-D3": -0.26, "HSE06-D3": -0.36, "ωB97M-V": -0.31}], "agreement": {"margin": 0.05, "all methods": {"on_each_member's_sign": {"agree": 3, "disagree": 0}, "on_each_pair's_order": {"agree": 1, "disagree": 0, "too_close_to_tell": 2}}, "rev-vdW-DF2 against r²SCAN+rVV10": {"on_each_member's_sign": {"agree": 3, "disagree": 0}, "on_each_pair's_order": {"agree": 1, "disagree": 0, "too_close_to_tell": 2}, "mean_difference": 0.0367, "mean_absolute_difference_as_percent_of_the_mean_size": 14.9, "mean_absolute_difference_in_changes_between_members_as_percent_of_their_mean_size": null}, "RPBE-D3 against r²SCAN+rVV10": {"on_each_member's_sign": {"agree": 3, "disagree": 0}, "on_each_pair's_order": {"agree": 1, "disagree": 0, "too_close_to_tell": 2}, "mean_difference": 0.04, "mean_absolute_difference_as_percent_of_the_mean_size": 16.2, "mean_absolute_difference_in_changes_between_members_as_percent_of_their_mean_size": null}, "HSE06-D3 against r²SCAN+rVV10": {"on_each_member's_sign": {"agree": 3, "disagree": 0}, "on_each_pair's_order": {"agree": 1, "disagree": 0, "too_close_to_tell": 2}, "mean_difference": -0.04, "mean_absolute_difference_as_percent_of_the_mean_size": 16.2, "mean_absolute_difference_in_changes_between_members_as_percent_of_their_mean_size": null}, "ωB97M-V against r²SCAN+rVV10": {"on_each_member's_sign": {"agree": 3, "disagree": 0}, "on_each_pair's_order": {"agree": 1, "disagree": 0, "too_close_to_tell": 2}, "mean_difference": -0.0133, "mean_absolute_difference_as_percent_of_the_mean_size": 5.4, "mean_absolute_difference_in_changes_between_members_as_percent_of_their_mean_size": null}}}]}